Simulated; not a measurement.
{"material": "Fm-3m PrN(100) on Fm-3m CaTe(100)", "family": "junctions of semiconductors and insulators", "design": {"substrate": "CaTe", "film": "PrN", "fit": 1}, "method": "One abrupt interface between two stoichiometric slabs in vacuum, at 0 K, with the film strained to the substrate. Indices are on the axes of each space group's standard setting. Each crystal was relaxed beforehand in r²SCAN+rVV10 in VASP. The learned potential PET-MAD ranked its faces and endings, and with D3 chose the arrangement, and but for magnetic metals and some other magnets set the film's thinning and inner displacements and each slab's far face, which DFT holds as they are. r²SCAN+rVV10 in our DFT code (PAW, 480 eV, dipole correction) relaxed up to 6 Å on each side of the interface, and the same atoms of each slab alone, for up to three pairs of endings. The values are those of the pair with the highest work of separation less the cost of its two cuts, which is the potential's less what the bare slabs gain in DFT. Band edges are those of the unstrained bulk crystals in HSE06, plus any spin–orbit shift from r²SCAN in VASP, lined up by the atoms' potentials in each slab's middle, and followed to the interface along any field there.", "check_against_measurements": {"summary": "The valence offsets were compared with published measurements on 103 pairs, whatever face was measured, and the conduction offsets on 40, many of them derived from measured gaps. They were 0.91 and 0.93 eV off (root mean square). Half of the valence offsets were within 0.38 eV, but 19 missed by over 1 eV, and the worst by 3.9 eV. Sorted afterwards, those with a face that is said to be made neutral by a partly filled plane, or with a warning of a field, did no better than predicting no change, and those with a gap of over 6 eV were about 1.2 eV off. The work and the dipole are unchecked. About a fifth of the library was added after this comparison: most of its magnets, ordered alloys and semimetals, every crystal of over 24 atoms, and those with Pr, Nd or a noble gas.", "properties": {"valence offset": {"bar": "missed, with a mean error in a change of 0.92 eV, against a bar of 0.35 and 1.76 for predicting no change", "least_change_taken_as_resolved": "0.95 eV"}, "conduction offset": {"bar": "missed, with a mean error in a change of 0.70 eV, against a bar of 0.35 and 1.42 for predicting no change", "least_change_taken_as_resolved": "0.95 eV"}}}, "known_limit": "Our DFT code often warns that a k-mesh, which is shifted off Γ, lacks the crystal's symmetry. For 107 bulk crystals with that warning, the HSE06 gaps were within 0.1 eV of VASP's. Its effect on the slabs is untested.", "warnings": ["The 4f electrons of Pr are held in the core, as for a trivalent atom, by pslibrary's PAW files with an added f projector that was set by agreement with VASP.", "In real PrN, 4f levels can lie inside this gap, which may then be narrower, and neither code has them.", "Nothing tests how far the two crystals would react in time, or whether this interface could be grown. Other faces, endings or oxygen contents can give very different values."], "caution": "Some of these results are doubtful; see the notes after them.", "substrate": {"formula": "CaTe", "space_group": "Fm-3m", "lattice_lengths_A": [6.36, 6.36, 6.36], "face": "(100)", "cells_in_the_ending": 1, "outer_planes_before_relaxing": "CaTe, CaTe at 3.2 Å", "on_the_relaxed_bare_face": "each element's outermost atom lies at a depth of 0.0 Å for Te and 0.2 Å for Ca", "hse06_gap_eV": 2.02, "r2scan_rvv10_gap_without_spin_orbit_coupling_eV": 1.9, "spin_orbit_coupling_included": true, "bare_ionisation_energy_eV": 4.66, "bare_electron_affinity_eV": 2.64}, "film": {"formula": "PrN", "space_group": "Fm-3m", "lattice_lengths_A": [5.202, 5.202, 5.202], "face": "(100)", "cells_in_the_ending": 1, "outer_planes_before_relaxing": "PrN, PrN at 2.6 Å", "on_the_relaxed_bare_face": "each element's outermost atom lies at a depth of 0.0 Å for Pr and 0.1 Å for N", "note": "The lattice lengths are the unstrained crystal's, and the bare levels the strained film's.", "hse06_gap_eV": 0.42, "r2scan_rvv10_gap_without_spin_orbit_coupling_eV": 0.06, "spin_orbit_coupling_included": true, "bare_ionisation_energy_eV": 2.99, "bare_electron_affinity_eV": 2.57}, "fit": "8 cells of PrN(100) on 5 of CaTe(100), with [010] along [01-3], in 101.1 Å² and 204 atoms; the film is strained by −3.4% and −3.4% in the plane and +2.2% along its normal", "values": {"valence_offset_eV": 0.98, "conduction_offset_eV": -0.62, "work_of_separation_J_per_m2": 0.53, "shortest_distance_across_A": 2.32, "interface_dipole_eV": -0.69, "alignment": "straddling (type I), with the lower conduction edge in PrN and the higher valence edge in PrN"}, "standard_errors": {}, "definitions": {"valence_offset_eV": "The film's valence edge less the substrate's.", "conduction_offset_eV": "The film's conduction edge less the substrate's.", "work_of_separation_J_per_m2": "The energy to part the interface into two relaxed slabs, with the film still strained.", "shortest_distance_across_A": "The shortest distance between an atom of the substrate and one of the film.", "interface_dipole_eV": "How far joining raises the film's levels against the substrate's, from where a common vacuum level puts them."}, "search": ["the learned potential PET-MAD, with D3's dispersion, relaxed 32 placings, and has a work of separation of 0.65 J/m² for this one", "CaTe ends, before relaxing and in one cell of its face, in CaTe, CaTe at 3.2 Å", "PrN ends, before relaxing and in one cell of its face, in PrN, PrN at 2.6 Å", "the potential has no spin, and was given La in place of Pr"], "other_endings": [], "bonding": "shortest distance across 2.32 Å (N–Ca, the film's atom first); contacts within 1.17 times their covalent radii and 0.7 Å of both atoms' shortest: N–Ca 1.0 per nm² at 2.32 Å, Pr–Te 4.0 per nm² at 3.49–3.52 Å, Pr–Ca 4.0 per nm² at 3.85–3.86 Å", "structure": {"cell_A": [[4.497, 8.994, 0.0], [-8.994, 4.497, 0.0], [0.0, 0.0, 53.76]], "symbols": "Ca Te Ca Te Ca Te Ca Te Ca Te Ca Te Ca Te Ca Te Ca Te Ca Te Ca Te Ca Te Ca Te Ca Te Ca Te Ca Te Ca Te Ca Te Ca Te Ca Te Ca Te Ca Te Ca Te Ca Te Ca Te Ca Te Ca Te Ca Te Ca Te Ca Te Pr N Pr N Pr N Pr N Pr N Pr N Pr N Pr N Pr N Pr N Pr N Pr N Pr N Pr N Pr N Pr N Pr N Pr N Pr N Pr N Pr N Pr N Pr N Pr N Pr N Pr N Pr N Pr N Pr N Pr N Pr N Pr N Pr N Pr N Pr N Pr N Pr N Pr N Pr N Pr N Pr N Pr N Pr N Pr N Pr N Pr N Pr N Pr N Pr N Pr N Pr N Pr N Pr N Pr N Pr N Pr N Pr N Pr N Pr N Pr N Pr N Pr N Pr N Pr N Pr N Pr N Pr N Pr N Pr N Pr N Pr N Pr N", "substrate_atoms": 60, "positions_from_the_learned_potential_A": [[-2.24, 6.74, 6.71], [-4.49, 4.5, 6.54], [-4.49, 4.5, 9.75], [-2.25, 6.75, 9.8], [-2.25, 6.75, 12.96], [-4.5, 4.5, 12.96], [-4.5, 4.5, 16.13], [-2.25, 6.75, 16.13], [-2.23, 6.71, 19.3], [-4.51, 4.49, 19.27], [-4.41, 4.46, 22.29], [-2.33, 6.78, 22.55], [-2.24, 11.24, 6.71], [-4.49, 8.99, 6.54], [-4.49, 9.0, 9.75], [-2.25, 11.24, 9.8], [-2.25, 11.24, 12.96], [-4.5, 8.99, 12.96], [-4.5, 8.99, 16.13], [-2.25, 11.24, 16.13], [-2.25, 11.24, 19.31], [-4.48, 9.0, 19.27], [-4.58, 9.04, 22.3], [-2.25, 11.24, 22.74], [-6.74, 6.74, 6.71], [-8.99, 4.5, 6.54], [-8.99, 4.5, 9.75], [-6.74, 6.75, 9.8], [-6.75, 6.75, 12.96], [0.0, 0.0, 12.96], [0.0, 0.0, 16.13], [-6.75, 6.75, 16.13], [-6.77, 6.78, 19.3], [-4.49, 13.48, 19.27], [-8.96, 4.57, 22.3], [-6.66, 6.7, 22.54], [2.25, 6.74, 6.71], [0.0, 4.5, 6.54], [0.01, 4.5, 9.75], [2.25, 6.75, 9.8], [2.25, 6.75, 12.96], [0.0, 4.5, 12.96], [0.0, 4.5, 16.13], [2.25, 6.75, 16.13], [2.21, 6.73, 19.3], [-0.0, 4.5, 19.44], [0.01, 4.49, 22.93], [2.28, 6.83, 22.54], [-2.24, 2.25, 6.71], [0.0, 8.99, 6.54], [0.01, 9.0, 9.75], [-2.25, 2.25, 9.8], [-2.25, 2.25, 12.96], [0.0, 8.99, 12.96], [0.0, 8.99, 16.13], [-2.25, 2.25, 16.13], [-2.22, 2.27, 19.3], [-0.01, 9.01, 19.28], [-0.05, 8.91, 22.3], [-2.29, 2.16, 22.55], [-5.58, 4.5, 47.22], [-3.32, 3.37, 47.07], [-3.33, 3.37, 44.57], [-5.57, 4.5, 44.68], [-1.08, 2.25, 41.89], [-3.33, 3.37, 41.89], [-3.33, 3.37, 39.23], [-2.21, 5.62, 39.23], [-5.58, 4.5, 36.57], [-3.33, 3.37, 36.57], [-3.33, 3.37, 33.91], [0.04, 10.12, 33.91], [-5.58, 4.5, 31.25], [-3.33, 3.37, 31.25], [-3.34, 3.39, 28.54], [-5.59, 4.53, 28.51], [-5.64, 4.5, 25.91], [-3.38, 3.47, 26.1], [-3.33, 9.0, 47.22], [-1.08, 7.87, 47.07], [-1.08, 7.87, 44.57], [-3.33, 9.0, 44.68], [1.17, 6.75, 41.89], [-1.08, 7.87, 41.89], [-1.08, 7.87, 39.23], [0.04, 10.12, 39.23], [-3.33, 9.0, 36.57], [-1.08, 7.87, 36.57], [-1.08, 7.87, 33.91], [-2.21, 5.62, 33.91], [-3.33, 9.0, 31.25], [-1.08, 7.87, 31.25], [-1.06, 7.88, 28.54], [-3.31, 8.97, 28.5], [-3.27, 8.99, 25.9], [-0.98, 7.94, 26.09], [0.05, 10.12, 47.22], [2.3, 8.99, 47.07], [2.29, 8.99, 44.57], [0.05, 10.12, 44.68], [-4.45, 12.37, 41.89], [2.29, 9.0, 41.89], [2.29, 9.0, 39.23], [-1.08, 2.25, 39.23], [0.04, 10.12, 36.57], [2.29, 9.0, 36.57], [2.29, 9.0, 33.91], [1.17, 6.75, 33.91], [0.04, 10.12, 31.25], [2.29, 9.0, 31.25], [2.29, 8.99, 28.54], [0.07, 10.13, 28.51], [0.05, 10.18, 25.9], [2.31, 9.0, 26.09], [-1.08, 2.25, 47.22], [-7.82, 5.62, 47.07], [-7.82, 5.62, 44.57], [-1.08, 2.25, 44.68], [-5.58, 4.5, 41.89], [-7.83, 5.62, 41.89], [-7.83, 5.62, 39.23], [-6.7, 7.87, 39.23], [-1.08, 2.25, 36.57], [-7.83, 5.62, 36.57], [-7.83, 5.62, 33.91], [-4.45, 12.37, 33.91], [-1.08, 2.25, 31.25], [-7.83, 5.62, 31.25], [-7.85, 5.61, 28.54], [-1.07, 2.29, 28.44], [-1.1, 2.24, 25.84], [-7.9, 5.56, 26.1], [-2.2, 5.62, 47.22], [0.05, 4.5, 47.07], [0.04, 4.5, 44.57], [-2.2, 5.63, 44.68], [-6.7, 7.87, 41.89], [0.04, 4.5, 41.89], [0.04, 4.5, 39.23], [1.17, 6.75, 39.23], [-2.21, 5.62, 36.57], [0.04, 4.5, 36.57], [0.04, 4.5, 33.91], [-1.08, 2.25, 33.91], [-2.21, 5.62, 31.25], [0.04, 4.5, 31.25], [0.04, 4.5, 28.64], [-2.16, 5.62, 28.44], [-2.22, 5.64, 25.84], [0.04, 4.5, 25.26], [1.17, 6.75, 47.22], [-5.57, 10.12, 47.07], [-5.58, 10.12, 44.57], [1.17, 6.75, 44.68], [-3.33, 9.0, 41.89], [-5.58, 10.12, 41.89], [-5.58, 10.12, 39.23], [-4.45, 12.37, 39.23], [1.17, 6.75, 36.57], [-5.58, 10.12, 36.57], [-5.58, 10.12, 33.91], [-6.7, 7.87, 33.91], [1.17, 6.75, 31.25], [-5.58, 10.12, 31.25], [-5.57, 10.1, 28.53], [1.17, 6.71, 28.43], [1.18, 6.76, 25.84], [-5.51, 10.03, 26.09], [-4.45, 12.37, 47.22], [-2.2, 11.24, 47.07], [-2.2, 11.24, 44.57], [-4.45, 12.37, 44.68], [0.04, 10.12, 41.89], [-2.21, 11.24, 41.89], [-2.21, 11.24, 39.23], [-5.58, 4.5, 39.23], [-4.45, 12.37, 36.57], [-2.21, 11.24, 36.57], [-2.21, 11.24, 33.91], [-3.33, 9.0, 33.91], [-4.45, 12.37, 31.25], [-2.21, 11.24, 31.25], [-2.2, 11.24, 28.6], [-4.47, 12.36, 28.51], [-4.46, 12.31, 25.9], [-2.19, 11.25, 26.23], [-6.7, 7.87, 47.22], [-4.45, 6.74, 47.07], [-4.45, 6.75, 44.57], [-6.7, 7.87, 44.68], [-2.21, 5.62, 41.89], [-4.45, 6.75, 41.89], [-4.45, 6.75, 39.23], [-3.33, 9.0, 39.23], [-6.7, 7.87, 36.57], [-4.45, 6.75, 36.57], [-4.45, 6.75, 33.91], [-5.58, 4.5, 33.91], [-6.7, 7.87, 31.25], [-4.45, 6.75, 31.25], [-4.45, 6.75, 28.54], [-6.74, 7.88, 28.43], [-6.69, 7.85, 25.84], [-4.45, 6.75, 26.09]], "relaxed_positions_A": [[-2.24, 6.74, 6.71], [-4.49, 4.5, 6.54], [-4.49, 4.5, 9.75], [-2.25, 6.75, 9.8], [-2.25, 6.75, 12.96], [-4.5, 4.5, 12.96], [-4.5, 4.5, 16.13], [-2.25, 6.75, 16.13], [-2.23, 6.71, 19.33], [-4.5, 4.49, 19.27], [-4.41, 4.45, 22.32], [-2.32, 6.76, 22.53], [-2.24, 11.24, 6.71], [-4.49, 8.99, 6.54], [-4.49, 9.0, 9.75], [-2.25, 11.24, 9.8], [-2.25, 11.24, 12.96], [-4.5, 8.99, 12.96], [-4.5, 8.99, 16.13], [-2.25, 11.24, 16.13], [-2.25, 11.24, 19.33], [-4.49, 9.0, 19.27], [-4.57, 9.04, 22.33], [-2.25, 11.25, 22.62], [-6.74, 6.74, 6.71], [-8.99, 4.5, 6.54], [-8.99, 4.5, 9.75], [-6.74, 6.75, 9.8], [-6.75, 6.75, 12.96], [0.0, 0.0, 12.96], [0.0, 0.0, 16.13], [-6.75, 6.75, 16.13], [-6.76, 6.78, 19.33], [-4.49, 13.48, 19.27], [-8.95, 4.58, 22.33], [-6.66, 6.72, 22.53], [2.25, 6.74, 6.71], [0.0, 4.5, 6.54], [0.01, 4.5, 9.75], [2.25, 6.75, 9.8], [2.25, 6.75, 12.96], [0.0, 4.5, 12.96], [0.0, 4.5, 16.13], [2.25, 6.75, 16.13], [2.22, 6.73, 19.33], [0.0, 4.5, 19.38], [0.02, 4.5, 23.02], [2.27, 6.83, 22.52], [-2.24, 2.25, 6.71], [0.0, 8.99, 6.54], [0.01, 9.0, 9.75], [-2.25, 2.25, 9.8], [-2.25, 2.25, 12.96], [0.0, 8.99, 12.96], [0.0, 8.99, 16.13], [-2.25, 2.25, 16.13], [-2.21, 2.27, 19.33], [-0.0, 9.0, 19.27], [-0.05, 8.91, 22.33], [-2.27, 2.17, 22.53], [-5.58, 4.5, 47.16], [-3.32, 3.37, 47.01], [-3.33, 3.37, 44.51], [-5.57, 4.5, 44.62], [-1.08, 2.25, 41.83], [-3.33, 3.37, 41.83], [-3.33, 3.37, 39.17], [-2.21, 5.62, 39.17], [-5.58, 4.5, 36.51], [-3.33, 3.37, 36.51], [-3.33, 3.37, 33.85], [0.04, 10.12, 33.85], [-5.58, 4.5, 31.19], [-3.33, 3.37, 31.19], [-3.32, 3.39, 28.52], [-5.59, 4.52, 28.5], [-5.63, 4.49, 25.98], [-3.37, 3.46, 26.08], [-3.33, 9.0, 47.16], [-1.08, 7.87, 47.01], [-1.08, 7.87, 44.51], [-3.33, 9.0, 44.62], [1.17, 6.75, 41.83], [-1.08, 7.87, 41.83], [-1.08, 7.87, 39.17], [0.04, 10.12, 39.17], [-3.33, 9.0, 36.51], [-1.08, 7.87, 36.51], [-1.08, 7.87, 33.85], [-2.21, 5.62, 33.85], [-3.33, 9.0, 31.19], [-1.08, 7.87, 31.19], [-1.06, 7.86, 28.51], [-3.32, 8.98, 28.5], [-3.28, 9.0, 25.97], [-1.0, 7.91, 26.07], [0.05, 10.12, 47.16], [2.3, 8.99, 47.01], [2.29, 8.99, 44.51], [0.05, 10.12, 44.62], [-4.45, 12.37, 41.83], [2.29, 9.0, 41.83], [2.29, 9.0, 39.17], [-1.08, 2.25, 39.17], [0.04, 10.12, 36.51], [2.29, 9.0, 36.51], [2.29, 9.0, 33.85], [1.17, 6.75, 33.85], [0.04, 10.12, 31.19], [2.29, 9.0, 31.19], [2.29, 8.99, 28.52], [0.06, 10.13, 28.5], [0.04, 10.17, 25.97], [2.3, 8.99, 26.08], [-1.08, 2.25, 47.16], [-7.82, 5.62, 47.01], [-7.82, 5.62, 44.51], [-1.08, 2.25, 44.62], [-5.58, 4.5, 41.83], [-7.83, 5.62, 41.83], [-7.83, 5.62, 39.17], [-6.7, 7.87, 39.17], [-1.08, 2.25, 36.51], [-7.83, 5.62, 36.51], [-7.83, 5.62, 33.85], [-4.45, 12.37, 33.85], [-1.08, 2.25, 31.19], [-7.83, 5.62, 31.19], [-7.84, 5.64, 28.52], [-1.08, 2.29, 28.46], [-1.11, 2.22, 25.85], [-7.91, 5.59, 26.08], [-2.2, 5.62, 47.16], [0.05, 4.5, 47.01], [0.04, 4.5, 44.51], [-2.2, 5.63, 44.62], [-6.7, 7.87, 41.83], [0.04, 4.5, 41.83], [0.04, 4.5, 39.17], [1.17, 6.75, 39.17], [-2.21, 5.62, 36.51], [0.04, 4.5, 36.51], [0.04, 4.5, 33.85], [-1.08, 2.25, 33.85], [-2.21, 5.62, 31.19], [0.04, 4.5, 31.19], [0.04, 4.5, 28.6], [-2.17, 5.62, 28.46], [-2.24, 5.65, 25.85], [0.04, 4.5, 25.34], [1.17, 6.75, 47.16], [-5.57, 10.12, 47.01], [-5.58, 10.12, 44.51], [1.17, 6.75, 44.62], [-3.33, 9.0, 41.83], [-5.58, 10.12, 41.83], [-5.58, 10.12, 39.17], [-4.45, 12.37, 39.17], [1.17, 6.75, 36.51], [-5.58, 10.12, 36.51], [-5.58, 10.12, 33.85], [-6.7, 7.87, 33.85], [1.17, 6.75, 31.19], [-5.58, 10.12, 31.19], [-5.59, 10.1, 28.51], [1.16, 6.71, 28.46], [1.2, 6.78, 25.85], [-5.54, 10.04, 26.07], [-4.45, 12.37, 47.16], [-2.2, 11.24, 47.01], [-2.2, 11.24, 44.51], [-4.45, 12.37, 44.62], [0.04, 10.12, 41.83], [-2.21, 11.24, 41.83], [-2.21, 11.24, 39.17], [-5.58, 4.5, 39.17], [-4.45, 12.37, 36.51], [-2.21, 11.24, 36.51], [-2.21, 11.24, 33.85], [-3.33, 9.0, 33.85], [-4.45, 12.37, 31.19], [-2.21, 11.24, 31.19], [-2.21, 11.24, 28.58], [-4.47, 12.36, 28.5], [-4.44, 12.32, 25.97], [-2.2, 11.24, 26.2], [-6.7, 7.87, 47.16], [-4.45, 6.74, 47.01], [-4.45, 6.75, 44.51], [-6.7, 7.87, 44.62], [-2.21, 5.62, 41.83], [-4.45, 6.75, 41.83], [-4.45, 6.75, 39.17], [-3.33, 9.0, 39.17], [-6.7, 7.87, 36.51], [-4.45, 6.75, 36.51], [-4.45, 6.75, 33.85], [-5.58, 4.5, 33.85], [-6.7, 7.87, 31.19], [-4.45, 6.75, 31.19], [-4.45, 6.75, 28.52], [-6.74, 7.88, 28.46], [-6.67, 7.84, 25.85], [-4.46, 6.75, 26.08]], "largest_force_eV_per_A": 0.043}, "notes_on_the_results": {"warnings": ["r²SCAN all but closes PrN's gap, so its edges are less sure."]}, "run_times": ["structure search with the learned potential PET-MAD and D3 (204 atoms): 221 s on 16 vCPUs (AMD EPYC).", "r²SCAN+rVV10 potentials and edges of a bulk crystal in our DFT code, 2 runs (2 atoms): 4 s each on 16 vCPUs (AMD EPYC).", "HSE06 band edges of a bulk crystal in our DFT code (2 atoms): 4 s on 16 vCPUs (AMD EPYC).", "HSE06 band edges of a bulk crystal in our DFT code (2 atoms): 28 s on 16 vCPUs (AMD EPYC).", "r²SCAN+rVV10 relaxation of a slab in our DFT code, 3 runs (60 to 204 atoms): 46 to 1,712 s each on 16 vCPUs (AMD EPYC, Intel Xeon).", "r²SCAN+rVV10 single point of a slab in our DFT code, 3 runs (60 to 204 atoms): 40 to 473 s each on 16 vCPUs (AMD EPYC, Intel Xeon)."]}